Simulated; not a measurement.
{"formula": "CaAg2F12", "space_group": "P-4m2", "property": "effective masses", "method": {"name": "r²SCAN+rVV10 without spin–orbit coupling or phonons, as the bare bands' conductivity masses, averaged over each edge's carriers at 300 K", "program": "The DFT code and BoltzTraP2 26.3.1"}, "notes": ["A carrier's mass is the harmonic mean over directions.", "The distance to the next band is the least at one k-point, among the states within 0.1 eV of the edge.", "The remaining notes are on the crystal's structure and ground state.", "In our tests on oxides and fluorides of Cu or Ag that is beyond divalent, the gap in r²SCAN+rVV10 was typically 45 to 65% narrower than HSE06's, which may itself be too wide."], "caution": "Some of these results are doubtful; see the notes after them.", "values": {"electron_mass_mₑ": 1.4, "electron_masses_by_direction_mₑ": {"in the ab plane": 1.6, "along c": 1.1}, "electron_density_of_states_mass_mₑ": 2.1, "effective_density_of_conduction_states_at_300_K_per_cm3": 7.6e+19, "conduction_bottom_at": "M", "distance_to_the_next_conduction_band_eV": 0.0, "hole_mass_mₑ": 7.6, "hole_masses_by_direction_mₑ": {"in the ab plane": 8.1, "along c": 6.9}, "hole_density_of_states_mass_mₑ": 12, "effective_density_of_valence_states_at_300_K_per_cm3": 1.1e+21, "valence_top_at": "M", "distance_to_the_next_valence_band_eV": 0.0}, "structure": {"cell": {"a": 5.955, "c": 6.345}, "sites": [["Ag", "2g", 0, 0.5, 0.242], ["Ca", "1a", 0, 0, 0], ["F", "2g", 0, 0.5, 0.5366], ["F", "2g", 0, 0.5, 0.9432], ["F", "8l", 0.2092, 0.2594, 0.2301]], "relaxed_in": "r²SCAN+rVV10", "starting_structure": "a guess, made by putting other elements into another crystal's structure, and relaxing or resizing it with learned potentials"}, "ground_state": {"method": "r²SCAN+rVV10", "program": "dft", "energy_above_hull_meV_per_atom": 55, "magnetic_order": "none"}, "notes_on_the_results": {"notes": ["Two bands meet at the conduction bottom.", "With spin–orbit coupling the valence top is at Γ, so the holes' masses may differ from these.", "The gap of these bands, 1.39 eV, is well under HSE06's with spin–orbit coupling, 2.89, so their edges may be other states than the real ones, or have other shapes."], "on_the_method": {"known_error": "We have no test on bands as narrow as its holes', whose masses depend strongly on the functional, and whose real carriers often hop as small polarons."}}, "run_times": {"this_property": ["r²SCAN+rVV10 single point with band energies (15 atoms, 48 k-points, bands at 36 k-points): 31 s on 4 vCPUs (AMD EPYC).", "r²SCAN+rVV10 single point with band energies, 4 runs (15 atoms, 48 k-points): from 19 s (bands at 142 k-points) to 32 s (bands at 320 k-points) on 16 vCPUs (AMD EPYC), summing to 97 s.", "BoltzTraP2, band interpolation and Boltzmann transport (15 atoms, 7 bands, 342 irreducible k-points): 7 s on 4 vCPUs (AMD EPYC).", "Together these used 28 vCPU-minutes."]}}